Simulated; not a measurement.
{"material": "I4₁/amd TiO₂(101) on P-4m2 AlInAs₂(100) [zincblende (110)]", "family": "junctions of semiconductors and insulators", "design": {"substrate": "AlInAs2", "film": "TiO2 I4_1/amd", "fit": 1}, "method": "One abrupt interface between two stoichiometric slabs in vacuum, at 0 K, with the film strained to the substrate. Indices are on the axes of each space group's standard setting. Each crystal was relaxed beforehand in r²SCAN+rVV10 in VASP. The learned potential PET-MAD ranked its faces and endings, and with D3 chose the arrangement, and but for magnetic metals and some other magnets set the film's thinning and inner displacements and each slab's far face, which DFT holds as they are. r²SCAN+rVV10 in our DFT code (PAW, 480 eV, dipole correction) relaxed up to 6 Å on each side of the interface, and the same atoms of each slab alone, for up to three pairs of endings. The values are those of the pair with the highest work of separation less the cost of its two cuts, which is the potential's less what the bare slabs gain in DFT. Band edges are those of the unstrained bulk crystals in HSE06, plus any spin–orbit shift from r²SCAN in VASP, lined up by the atoms' potentials in each slab's middle, and followed to the interface along any field there.", "check_against_measurements": {"summary": "The valence offsets were compared with published measurements on 103 pairs, whatever face was measured, and the conduction offsets on 40, many of them derived from measured gaps. They were 0.91 and 0.93 eV off (root mean square). Half of the valence offsets were within 0.38 eV, but 19 missed by over 1 eV, and the worst by 3.9 eV. Sorted afterwards, those with a face that is said to be made neutral by a partly filled plane, or with a warning of a field, did no better than predicting no change, and those with a gap of over 6 eV were about 1.2 eV off. The work and the dipole are unchecked. About a fifth of the library was added after this comparison: most of its magnets, ordered alloys and semimetals, every crystal of over 24 atoms, and those with Pr, Nd or a noble gas.", "properties": {"valence offset": {"bar": "missed, with a mean error in a change of 0.92 eV, against a bar of 0.35 and 1.76 for predicting no change", "least_change_taken_as_resolved": "0.95 eV"}, "conduction offset": {"bar": "missed, with a mean error in a change of 0.70 eV, against a bar of 0.35 and 1.42 for predicting no change", "least_change_taken_as_resolved": "0.95 eV"}}}, "known_limit": "Our DFT code often warns that a k-mesh, which is shifted off Γ, lacks the crystal's symmetry. For 107 bulk crystals with that warning, the HSE06 gaps were within 0.1 eV of VASP's. Its effect on the slabs is untested.", "warnings": ["Under this face, AlInAs₂'s ordered cell has planes with unlike shares of In and Al, where a random alloy's are alike. So its bare levels and the values belong to this ordering and ending, and needn't be the alloy's.", "AlInAs₂ is a small ordered cell, which stands for a crystal whose mixed atoms are usually disordered. Its gap and band edges may differ from a random one's by a few tenths of an eV.", "Nothing tests how far the two crystals would react in time, or whether this interface could be grown. Other faces, endings or oxygen contents can give very different values."], "caution": "Some of these results are doubtful; see the notes after them.", "substrate": {"formula": "AlInAs2", "space_group": "P-4m2", "lattice_lengths_A": [4.14, 4.14, 5.898], "face": "(100)", "cells_in_the_ending": 1, "outer_planes_before_relaxing": "AlAs, InAs at 2.1 Å", "on_the_relaxed_bare_face": "each element's outermost atom lies at a depth of 0.0 Å for As, 0.8 Å for Al and 2.2 Å for In", "hse06_gap_eV": 1.4, "r2scan_rvv10_gap_without_spin_orbit_coupling_eV": 1.22, "spin_orbit_coupling_included": true, "bare_ionisation_energy_eV": 5.44, "bare_electron_affinity_eV": 4.05}, "film": {"formula": "TiO2", "space_group": "I4_1/amd", "lattice_lengths_A": [3.785, 3.785, 9.516], "face": "(101)", "cells_in_the_ending": 1, "outer_planes_before_relaxing": "O, TiO at 0.8 Å, TiO at 1.5 Å, O at 2.3 Å", "on_the_relaxed_bare_face": "each element's outermost atom lies at a depth of 0.0 Å for O and 0.8 Å for Ti", "note": "The lattice lengths are the unstrained crystal's, and the bare levels the strained film's.", "hse06_gap_eV": 3.59, "r2scan_rvv10_gap_without_spin_orbit_coupling_eV": 2.48, "spin_orbit_coupling_included": false, "bare_ionisation_energy_eV": 8.33, "bare_electron_affinity_eV": 4.74}, "fit": "4 cells of TiO₂(101) on 3 of AlInAs₂(100), with [010] along [011], in 73.3 Å² and 216 atoms; the film is strained by −0.7% and −4.8% in the plane and +3.2% along its normal", "values": {"valence_offset_eV": -2.46, "conduction_offset_eV": -0.26, "work_of_separation_J_per_m2": 0.52, "shortest_distance_across_A": 1.78, "interface_dipole_eV": 0.43, "alignment": "staggered (type II), with the lower conduction edge in TiO₂ and the higher valence edge in AlInAs₂"}, "standard_errors": {}, "definitions": {"valence_offset_eV": "The film's valence edge less the substrate's.", "conduction_offset_eV": "The film's conduction edge less the substrate's.", "work_of_separation_J_per_m2": "The energy to part the interface into two relaxed slabs, with the film still strained.", "shortest_distance_across_A": "The shortest distance between an atom of the substrate and one of the film.", "interface_dipole_eV": "How far joining raises the film's levels against the substrate's, from where a common vacuum level puts them."}, "search": ["the learned potential PET-MAD, with D3's dispersion, relaxed 32 placings of 2 pairs of endings, and has a work of separation of 0.63 J/m² for this one", "AlInAs₂ ends, before relaxing and in one cell of its face, in AlAs, InAs at 2.1 Å", "TiO₂ ends, before relaxing and in one cell of its face, in O, TiO at 0.8 Å, TiO at 1.5 Å, O at 2.3 Å", "AlInAs₂'s indices are on its ordered cell's axes, and its (100) is the (110) face of its parent zincblende"], "other_endings": ["in the same DFT with AlInAs₂ ending in InAs, AlAs at 2.1 Å, which ranks 0.22 J/m² behind: valence offset −2.89 eV, conduction offset −0.70 eV, dipole +0.10 eV and work of separation 0.31 J/m², with a bare ionisation energy of 5.33 eV for AlInAs₂ and O–In nearest across (its joined cell's furthest atom, of In, moved 0.64 Å; less sure, for a field in a slab)"], "bonding": "shortest distance across 1.78 Å (O–Al, the film's atom first); contacts within 1.17 times their covalent radii and 0.7 Å of both atoms' shortest: O–Al 4.1 per nm² at 1.78–1.83 Å, O–As 1.4 per nm² at 1.86 Å, Ti–As 2.7 per nm² at 2.63–2.78 Å", "structure": {"cell_A": [[4.14, 5.898, 0.0], [-8.28, 5.898, 0.0], [0.0, 0.0, 60.48]], "symbols": "In As Al As In As Al As In As Al As In As Al As In As Al As In As Al As In As Al As In As Al As In As Al As In As Al As In As Al As In As Al As In As Al As In As Al As In As Al As In As Al As In As Al As In As Al As O Ti O O Ti O O Ti O O Ti O O Ti O O Ti O O Ti O O Ti O O Ti O O Ti O O Ti O O Ti O O Ti O O Ti O O Ti O O Ti O O Ti O O Ti O O Ti O O Ti O O Ti O O Ti O O Ti O O Ti O O Ti O O Ti O O Ti O O Ti O O Ti O O Ti O O Ti O O Ti O O Ti O O Ti O O Ti O O Ti O O Ti O O Ti O O Ti O O Ti O O Ti O O Ti O O Ti O O Ti O O Ti O O Ti O O Ti O O Ti O", "substrate_atoms": 72, "positions_from_the_learned_potential_A": [[-4.14, 5.46, 8.38], [-2.07, 9.97, 7.72], [-2.07, 8.85, 9.9], [-4.14, 7.5, 9.97], [-4.14, 5.88, 12.06], [-2.07, 10.16, 12.02], [-2.07, 8.85, 14.11], [-4.14, 7.5, 14.11], [-4.14, 5.9, 16.18], [-2.07, 10.2, 16.18], [-2.07, 8.85, 18.25], [-4.14, 7.5, 18.25], [-4.14, 5.9, 20.32], [-2.07, 10.2, 20.32], [-2.07, 8.85, 22.39], [-4.14, 7.5, 22.39], [-4.14, 5.9, 24.46], [-2.07, 10.2, 24.46], [-2.04, 8.77, 26.45], [-4.15, 7.5, 26.57], [-4.08, 5.82, 28.59], [-2.07, 10.23, 28.4], [-2.13, 9.12, 30.51], [-4.13, 7.6, 30.55], [-4.14, 11.36, 8.38], [2.07, 4.08, 7.72], [-6.21, 8.85, 9.9], [0.0, 1.6, 9.97], [-4.14, 11.78, 12.06], [2.07, 4.27, 12.02], [2.07, 2.95, 14.11], [0.0, 1.6, 14.11], [0.0, 0.0, 16.18], [2.07, 4.3, 16.18], [2.07, 2.95, 18.25], [0.0, 1.6, 18.25], [0.0, 0.0, 20.32], [2.07, 4.3, 20.32], [2.07, 2.95, 22.39], [0.0, 1.6, 22.39], [0.0, 0.0, 24.46], [2.07, 4.3, 24.46], [2.03, 2.95, 26.54], [-0.05, 1.64, 26.45], [-4.22, 11.59, 28.25], [1.95, 4.28, 28.65], [-6.38, 8.57, 30.53], [0.03, 1.23, 30.34], [-0.0, 5.46, 8.38], [-2.07, 4.08, 7.72], [-2.07, 2.95, 9.9], [0.0, 7.5, 9.97], [0.0, 5.88, 12.06], [-2.07, 4.27, 12.02], [-2.07, 2.95, 14.11], [0.0, 7.5, 14.11], [-0.0, 5.9, 16.18], [-2.07, 4.3, 16.18], [-2.07, 2.95, 18.25], [0.0, 7.5, 18.25], [-0.0, 5.9, 20.32], [-2.07, 4.3, 20.32], [-2.07, 2.95, 22.39], [0.0, 7.5, 22.39], [-0.0, 5.9, 24.46], [-2.07, 4.3, 24.46], [-2.08, 3.01, 26.56], [0.04, 7.49, 26.55], [-0.02, 6.04, 28.73], [-1.97, 4.33, 28.69], [-1.87, 2.74, 30.59], [-0.04, 7.85, 30.63], [-6.24, 6.08, 52.76], [0.69, 1.14, 52.0], [3.33, 5.9, 52.32], [-0.83, 2.21, 51.18], [1.86, 6.93, 51.25], [-6.87, 6.53, 50.43], [2.13, 6.74, 49.19], [-6.53, 6.29, 48.47], [-3.82, 10.99, 48.4], [0.21, 1.47, 47.64], [2.95, 6.15, 47.52], [-5.74, 5.73, 46.83], [3.26, 5.92, 45.58], [1.82, 6.97, 44.88], [-2.69, 10.18, 44.76], [-6.94, 6.56, 44.01], [-4.2, 11.25, 43.89], [2.64, 6.4, 43.2], [-3.89, 11.01, 41.95], [2.95, 6.16, 41.26], [-0.52, 2.0, 41.13], [-5.81, 5.76, 40.39], [-3.07, 10.44, 40.26], [3.77, 5.59, 39.57], [-2.76, 10.21, 38.32], [-4.2, 11.26, 37.63], [0.62, 1.19, 37.49], [2.59, 6.41, 36.69], [-0.92, 2.27, 36.68], [-3.38, 10.73, 35.86], [-0.54, 2.11, 34.6], [-3.08, 10.5, 33.95], [-6.61, 6.44, 33.69], [3.63, 5.65, 33.01], [0.15, 1.52, 32.86], [-1.27, 2.81, 32.3], [-1.07, 4.6, 52.76], [-2.41, 5.56, 52.0], [-3.92, 4.42, 52.32], [-3.94, 6.64, 51.18], [-5.39, 5.46, 51.25], [-1.7, 5.05, 50.43], [-5.12, 5.26, 49.19], [-1.35, 4.81, 48.47], [-2.78, 3.61, 48.4], [-2.9, 5.9, 47.64], [-4.3, 4.68, 47.52], [-0.56, 4.26, 46.83], [-3.98, 4.45, 45.58], [-5.42, 5.5, 44.88], [-1.65, 2.81, 44.76], [-1.76, 5.09, 44.01], [-3.17, 3.87, 43.89], [-4.61, 4.92, 43.2], [-2.85, 3.64, 41.95], [-4.29, 4.69, 41.26], [-3.63, 6.42, 41.13], [-0.63, 4.28, 40.39], [-2.04, 3.07, 40.26], [-3.48, 4.12, 39.57], [-1.72, 2.84, 38.32], [-3.16, 3.88, 37.63], [-2.51, 5.63, 37.49], [-4.68, 4.95, 36.76], [-4.03, 6.7, 36.73], [-2.37, 3.26, 35.98], [-3.82, 6.36, 34.74], [-2.03, 3.1, 34.03], [-1.48, 4.88, 34.15], [-3.47, 4.15, 32.82], [-2.92, 5.87, 33.26], [-4.2, 6.91, 32.29], [-4.17, 9.03, 52.76], [2.76, 4.09, 52.0], [1.26, 2.95, 52.32], [1.24, 5.16, 51.18], [-0.21, 3.98, 51.25], [-4.8, 9.47, 50.43], [0.06, 3.79, 49.19], [-4.46, 9.23, 48.47], [-5.89, 8.04, 48.4], [2.28, 4.42, 47.64], [0.88, 3.21, 47.52], [-3.67, 8.68, 46.83], [1.19, 2.97, 45.58], [-0.25, 4.02, 44.88], [-4.76, 7.23, 44.76], [-4.87, 9.51, 44.01], [-6.27, 8.3, 43.89], [0.57, 3.45, 43.2], [-5.96, 8.06, 41.95], [0.88, 3.22, 41.26], [1.55, 4.95, 41.13], [-3.74, 8.71, 40.39], [-5.14, 7.49, 40.26], [1.7, 2.64, 39.57], [-4.83, 7.26, 38.32], [-6.27, 8.31, 37.63], [2.7, 4.14, 37.49], [0.49, 3.47, 36.79], [1.15, 5.22, 36.73], [-5.47, 7.73, 35.91], [1.43, 4.86, 34.78], [-5.12, 7.51, 34.01], [-4.5, 9.24, 33.85], [1.71, 2.8, 32.38], [2.18, 4.51, 33.19], [0.82, 5.44, 32.46], [1.0, 7.55, 52.76], [-0.34, 8.51, 52.0], [-1.85, 7.37, 52.32], [-1.87, 9.59, 51.18], [-3.32, 8.4, 51.25], [0.37, 8.0, 50.43], [-3.05, 8.21, 49.19], [0.72, 7.76, 48.47], [-0.71, 6.56, 48.4], [-0.83, 8.85, 47.64], [-2.23, 7.63, 47.52], [1.51, 7.2, 46.83], [-1.91, 7.4, 45.58], [-3.35, 8.45, 44.88], [0.42, 5.75, 44.76], [0.31, 8.04, 44.01], [-1.1, 6.82, 43.89], [-2.54, 7.87, 43.2], [-0.78, 6.59, 41.95], [-2.22, 7.64, 41.26], [-1.56, 9.37, 41.13], [1.44, 7.23, 40.39], [0.03, 6.02, 40.26], [-1.41, 7.07, 39.57], [0.35, 5.78, 38.32], [-1.09, 6.83, 37.63], [-0.46, 8.59, 37.51], [-2.6, 7.89, 36.63], [-1.96, 9.65, 36.63], [-0.23, 6.29, 35.98], [-1.61, 9.52, 34.61], [-0.02, 6.06, 34.0], [0.67, 7.82, 33.98], [-1.53, 7.07, 33.14], [-0.76, 8.82, 33.0], [-2.22, 9.81, 32.17]], "relaxed_positions_A": [[-4.14, 5.46, 8.38], [-2.07, 9.97, 7.72], [-2.07, 8.85, 9.9], [-4.14, 7.5, 9.97], [-4.14, 5.88, 12.06], [-2.07, 10.16, 12.02], [-2.07, 8.85, 14.11], [-4.14, 7.5, 14.11], [-4.14, 5.9, 16.18], [-2.07, 10.2, 16.18], [-2.07, 8.85, 18.25], [-4.14, 7.5, 18.25], [-4.14, 5.9, 20.32], [-2.07, 10.2, 20.32], [-2.07, 8.85, 22.39], [-4.14, 7.5, 22.39], [-4.14, 5.9, 24.46], [-2.07, 10.2, 24.46], [-2.02, 8.78, 26.46], [-4.14, 7.5, 26.57], [-4.07, 5.83, 28.61], [-2.06, 10.24, 28.4], [-2.09, 9.12, 30.53], [-4.13, 7.66, 30.54], [-4.14, 11.36, 8.38], [2.07, 4.08, 7.72], [-6.21, 8.85, 9.9], [0.0, 1.6, 9.97], [-4.14, 11.78, 12.06], [2.07, 4.27, 12.02], [2.07, 2.95, 14.11], [0.0, 1.6, 14.11], [0.0, 0.0, 16.18], [2.07, 4.3, 16.18], [2.07, 2.95, 18.25], [0.0, 1.6, 18.25], [0.0, 0.0, 20.32], [2.07, 4.3, 20.32], [2.07, 2.95, 22.39], [0.0, 1.6, 22.39], [0.0, 0.0, 24.46], [2.07, 4.3, 24.46], [2.03, 2.94, 26.54], [-0.05, 1.64, 26.46], [-4.22, 11.59, 28.26], [1.94, 4.26, 28.64], [-6.42, 8.56, 30.54], [0.02, 1.18, 30.37], [-0.0, 5.46, 8.38], [-2.07, 4.08, 7.72], [-2.07, 2.95, 9.9], [0.0, 7.5, 9.97], [0.0, 5.88, 12.06], [-2.07, 4.27, 12.02], [-2.07, 2.95, 14.11], [0.0, 7.5, 14.11], [0.0, 5.9, 16.18], [-2.07, 4.3, 16.18], [-2.07, 2.95, 18.25], [0.0, 7.5, 18.25], [0.0, 5.9, 20.32], [-2.07, 4.3, 20.32], [-2.07, 2.95, 22.39], [0.0, 7.5, 22.39], [0.0, 5.9, 24.46], [-2.07, 4.3, 24.46], [-2.08, 3.01, 26.57], [0.05, 7.47, 26.56], [-0.03, 6.02, 28.75], [-1.98, 4.3, 28.72], [-1.87, 2.67, 30.65], [-0.03, 7.82, 30.63], [-6.24, 6.09, 52.8], [0.7, 1.15, 52.04], [3.33, 5.91, 52.36], [-0.83, 2.23, 51.22], [1.86, 6.94, 51.29], [-6.87, 6.54, 50.47], [2.13, 6.75, 49.23], [-6.52, 6.3, 48.51], [-3.81, 11.0, 48.44], [0.21, 1.49, 47.68], [2.95, 6.17, 47.55], [-5.73, 5.74, 46.87], [3.26, 5.94, 45.61], [1.82, 6.98, 44.92], [-2.68, 10.19, 44.8], [-6.93, 6.58, 44.05], [-4.2, 11.26, 43.93], [2.64, 6.41, 43.24], [-3.88, 11.03, 41.99], [2.96, 6.18, 41.3], [-0.52, 2.01, 41.17], [-5.8, 5.77, 40.43], [-3.07, 10.46, 40.3], [3.77, 5.61, 39.61], [-2.75, 10.22, 38.36], [-4.19, 11.27, 37.67], [0.61, 1.21, 37.54], [2.59, 6.43, 36.71], [-0.91, 2.28, 36.71], [-3.39, 10.74, 35.91], [-0.54, 2.14, 34.64], [-3.13, 10.54, 34.02], [-6.56, 6.43, 33.65], [3.62, 5.69, 33.1], [0.18, 1.52, 32.97], [-1.27, 2.77, 32.34], [-1.07, 4.62, 52.8], [-2.41, 5.58, 52.04], [-3.91, 4.44, 52.36], [-3.93, 6.65, 51.22], [-5.38, 5.47, 51.29], [-1.69, 5.07, 50.47], [-5.11, 5.28, 49.23], [-1.35, 4.83, 48.51], [-2.78, 3.63, 48.44], [-2.89, 5.91, 47.68], [-4.29, 4.69, 47.55], [-0.56, 4.27, 46.87], [-3.98, 4.46, 45.61], [-5.42, 5.51, 44.92], [-1.65, 2.82, 44.8], [-1.76, 5.1, 44.05], [-3.16, 3.89, 43.93], [-4.6, 4.94, 43.24], [-2.85, 3.65, 41.99], [-4.29, 4.7, 41.3], [-3.62, 6.44, 41.17], [-0.63, 4.3, 40.43], [-2.03, 3.08, 40.3], [-3.47, 4.13, 39.61], [-1.72, 2.85, 38.36], [-3.16, 3.9, 37.67], [-2.51, 5.65, 37.55], [-4.69, 4.97, 36.8], [-4.04, 6.72, 36.72], [-2.36, 3.3, 36.01], [-3.76, 6.36, 34.79], [-2.04, 3.12, 34.06], [-1.46, 4.89, 34.11], [-3.48, 4.15, 32.86], [-2.93, 5.89, 33.26], [-4.14, 6.91, 32.24], [-4.17, 9.04, 52.8], [2.77, 4.1, 52.04], [1.26, 2.96, 52.36], [1.24, 5.18, 51.22], [-0.21, 3.99, 51.29], [-4.8, 9.49, 50.47], [0.06, 3.8, 49.23], [-4.45, 9.25, 48.51], [-5.88, 8.05, 48.44], [2.28, 4.44, 47.68], [0.88, 3.22, 47.55], [-3.66, 8.69, 46.87], [1.2, 2.99, 45.61], [-0.25, 4.04, 44.92], [-4.75, 7.24, 44.8], [-4.86, 9.53, 44.05], [-6.27, 8.31, 43.93], [0.57, 3.46, 43.24], [-5.95, 8.08, 41.99], [0.89, 3.23, 41.3], [1.55, 4.96, 41.17], [-3.73, 8.72, 40.43], [-5.14, 7.51, 40.3], [1.7, 2.66, 39.61], [-4.82, 7.27, 38.36], [-6.26, 8.32, 37.67], [2.69, 4.16, 37.54], [0.48, 3.49, 36.83], [1.16, 5.23, 36.74], [-5.49, 7.76, 35.96], [1.43, 4.88, 34.81], [-5.09, 7.51, 34.03], [-4.48, 9.23, 33.79], [1.69, 2.83, 32.35], [2.18, 4.51, 33.22], [0.84, 5.48, 32.49], [1.0, 7.56, 52.8], [-0.34, 8.53, 52.04], [-1.84, 7.39, 52.36], [-1.86, 9.6, 51.22], [-3.31, 8.42, 51.29], [0.38, 8.01, 50.47], [-3.04, 8.23, 49.23], [0.72, 7.77, 48.51], [-0.71, 6.58, 48.44], [-0.82, 8.86, 47.68], [-2.22, 7.64, 47.55], [1.51, 7.22, 46.87], [-1.91, 7.41, 45.61], [-3.35, 8.46, 44.92], [0.42, 5.77, 44.8], [0.31, 8.05, 44.05], [-1.09, 6.84, 43.93], [-2.53, 7.89, 43.24], [-0.78, 6.6, 41.99], [-2.22, 7.65, 41.3], [-1.55, 9.39, 41.17], [1.44, 7.25, 40.43], [0.04, 6.03, 40.3], [-1.4, 7.08, 39.61], [0.35, 5.8, 38.36], [-1.09, 6.85, 37.67], [-0.46, 8.6, 37.55], [-2.6, 7.92, 36.69], [-1.94, 9.66, 36.67], [-0.24, 6.29, 36.02], [-1.62, 9.54, 34.66], [-0.01, 6.07, 34.04], [0.66, 7.84, 34.03], [-1.51, 7.09, 33.16], [-0.79, 8.85, 33.1], [-2.16, 9.8, 32.17]], "largest_force_eV_per_A": 0.072}, "notes_on_the_results": {"warnings": ["The slab of TiO₂ carries a field, by which its levels are put 0.24 eV lower at the interface than in its middle. The values are less sure for that.", "In the slab of TiO₂, the elements' potentials have shifted from the bulk's by amounts that differ by 0.35 eV, and their mean places its edges.", "The joined cell has next to no gap in r²SCAN, so the offsets depend on how the states there are filled."]}, "run_times": ["structure search with the learned potential PET-MAD and D3 (216 atoms): 379 s on 16 vCPUs (Intel Xeon).", "r²SCAN+rVV10 potentials and edges of a bulk crystal in our DFT code, 2 runs (4 to 6 atoms): 4 to 7 s each on 16 vCPUs (AMD EPYC, Intel Xeon).", "HSE06 band edges of a bulk crystal in our DFT code, 2 runs (4 to 6 atoms): 7 to 8 s each on 16 vCPUs (AMD EPYC).", "r²SCAN+rVV10 relaxation of a slab in our DFT code, 5 runs (72 to 216 atoms): 49 to 796 s each on 16 vCPUs (AMD EPYC, Intel Xeon).", "r²SCAN+rVV10 single point of a slab in our DFT code, 5 runs (72 to 216 atoms): 44 to 1,161 s each on 16 vCPUs (AMD EPYC, Intel Xeon)."]}